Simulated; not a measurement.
{"formula": "Cs2SnAs2Te6", "space_group": "P-3", "property": "Bader charges", "method": {"name": "r²SCAN+rVV10, with Bader's analysis of the density", "program": "our DFT code", "known_error": "In our tests on over 100 crystals, our DFT code's and VASP's mean charges of an element differed by 0.01 e in the median, and by about 0.3 e at most, in perchlorates, where our DFT code's match a calculation with all the electrons."}, "notes": ["A Bader charge is not an oxidation state: in a salt it's usually smaller, and in an alloy it also counts how the atoms share the space.", "Our own script averages the atoms' charges, and gives any maximum of the density on a bond between two like atoms of a non-metal or metalloid to those atoms.", "The values leave out spin–orbit coupling.", "The remaining notes are on the crystal's structure and ground state.", "Without spin–orbit coupling, a narrow gap in r²SCAN+rVV10 of a compound of Sb, Te, Hg or Tl can be too wide as well as too narrow."], "structure": {"cell": {"a": 7.769, "c": 8.241}, "sites": [["Cs", "2d", "1/3", "2/3", 0.3808], ["Sn", "1a", 0, 0, 0], ["As", "2d", "1/3", "2/3", 0.9279], ["Te", "6g", 0.1287, 0.332, 0.7711]], "relaxed_in": "r²SCAN+rVV10", "starting_structure": "a guess, made by putting other elements into a structure that a learned potential had relaxed, and scaling its cell"}, "values": {"mean_charges_e": {"Cs": 0.77, "Sn": 0.92, "As": 0.04, "Te": -0.42}, "mean_basin_volumes_Å3": {"Cs": 39.2, "Sn": 21.0, "As": 28.5, "Te": 45.5}}, "ground_state": {"method": "r²SCAN+rVV10", "program": "our DFT code", "energy_above_hull_meV_per_atom": 49, "magnetic_order": "none"}, "run_times": {"this_property": ["Our DFT code, r²SCAN+rVV10 single point with Bader charges (11 atoms, 5×5×5 k-mesh): 16 s on 16 vCPUs (Intel Xeon)."]}}